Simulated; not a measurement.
{"formula": "Sr6Lu2Al4O15", "space_group": "C2", "property": "orbital make-up of the electronic states", "method": {"name": "r²SCAN, with Löwdin's projections of the states", "program": "our DFT code", "known_error": "In our tests on 61 crystals, our DFT code and VASP agreed within 0.05 eV on a centre and 1 point on a share nine times in ten, but another choice of orbitals often changes a share by 10 to 60% of itself, and typically moves a centre by 0.1 eV, or by 0.3 for an early metal's d and 0.7 for a metal's p."}, "notes": ["Our DFT code projects the states on free atoms' orbitals, made orthogonal by Löwdin's method, and our own script averages over energy, so counts and shares are approximate.", "A shell's centre is the mean energy of the middle 80% of its filled states, over all its element's atoms, and its marks are the means around their 10% and 90% points. Its count includes its share of the bonds, so a formally empty shell has one too.", "What a shell has below the lowest energy that is counted, as in the 2s bands of N, O and F, is left out, so its count can be short.", "Energies are from the valence-band top, and states are counted down to −12 eV. A shell may have gaps between its marks, so its centre is a mean and needn't be a level. Weight in a distant band can pull a mark far out, and the centre too.", "The shares of the highest filled and the lowest empty state are means over any states that are degenerate with them. Those within 0.3 eV can differ, since a flatter band nearby can outweigh that state.", "The empty d shell of Sr is projected on for the shares, and not for the counts.", "The d shells of Sr and Lu are wide enough to take in part of the neighbours' states, so their weight in the filled states can be too high.", "r²SCAN puts Lu's filled 4f levels too high, so their centre is too shallow, and their share of the highest filled states can be too high.", "These states are calculated without spin–orbit coupling, which would split Lu 4f.", "The remaining notes are on the crystal's structure and ground state.", "The gap in r²SCAN is typically 20 to 30% too narrow, by our tests."], "caution": "Some of these results are doubtful; see the notes after them.", "values": {"filled_shells": {"Lu 5d": {"electrons_per_atom": 1.3, "centre_eV": -2.31, "lower_mark_eV": -3.5, "upper_mark_eV": -1.1}, "Lu 4f": {"electrons_per_atom": 14.0, "centre_eV": -1.18, "lower_mark_eV": -1.7, "upper_mark_eV": -0.5}, "Al 3p": {"electrons_per_atom": 0.7, "centre_eV": -2.58, "lower_mark_eV": -3.4, "upper_mark_eV": -1.0}, "O 2p": {"electrons_per_atom": 5.2, "centre_eV": -1.6, "lower_mark_eV": -3.4, "upper_mark_eV": -0.3}}, "shares_within_0.3_eV_of_the_valence_band_top_percent": {"O 2p": 83, "Lu 4f": 12, "Sr 4d": 2, "the rest": 2}, "shares_within_0.3_eV_of_the_conduction_band_bottom_percent": {"Sr 4d": 11, "O 2p": 5, "Al 3p": 4, "Lu 5d": 3, "the rest": 78}, "shares_of_the_highest_filled_state_percent": {"O 2p": 84, "Lu 4f": 13, "Sr 4d": 1, "the rest": 2}, "shares_of_the_lowest_empty_state_percent": {"Sr 4d": 9, "Al 3p": 4, "Lu 5d": 3, "O 2p": 2, "the rest": 82}}, "structure": {"cell": {"a": 17.457, "b": 5.705, "c": 7.646, "beta": 90.94}, "sites": [["Sr", "2a", 0, 0, 0], ["Sr", "2b", 0, 0.9358, 0.5], ["Sr", "4c", 0.1603, 0.5582, 0.9694], ["Sr", "4c", 0.1734, 0.5382, 0.5023], ["Lu", "4c", 0.1573, 0.0354, 0.2468], ["Al", "4c", 0.0137, 0.5, 0.2273], ["Al", "4c", 0.1912, 0.0461, 0.756], ["O", "2a", 0, 0.497, 0], ["O", "4c", 0.0466, 0.2173, 0.2742], ["O", "4c", 0.0708, 0.6114, 0.6913], ["O", "4c", 0.0881, 0.7087, 0.2575], ["O", "4c", 0.1382, 0.0315, 0.9506], ["O", "4c", 0.1599, 0.0371, 0.535], ["O", "4c", 0.2391, 0.3196, 0.2271], ["O", "4c", 0.2424, 0.3123, 0.7672]], "relaxed_in": "r²SCAN", "starting_structure": "a guess, made by putting other elements into another crystal's structure, and relaxing or resizing it with learned potentials"}, "ground_state": {"method": "r²SCAN", "program": "our DFT code", "energy_above_hull_meV_per_atom": 0, "magnetic_order": "none"}, "notes_on_the_results": {"notes": ["The rest of the states lies in shells that aren't named, such as most elements' outer s, or in no orbital, as between the atoms. At the conduction-band bottom it is so large that the named shells are a poor description. Most metals' empty p shells aren't projected on, so their neighbours' counts and shares take in part of that weight."]}, "run_times": {"this_property": ["Our DFT code, r²SCAN single point with density of states, 2 runs (27 atoms, 100 k-points, 800-point k-mesh for the density of states): 3.6 to 5.2 min each on 16 vCPUs (Intel Xeon).", "Of these, the runs added for the analysis of the shells (methods run: r²SCAN) used 84 vCPU-minutes.", "Of these, the runs added for the analysis of the band edges (methods run: r²SCAN) used 58 vCPU-minutes.", "A calculation may also rest on runs that weren't added for it."]}}